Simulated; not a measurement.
{"subject": "Diffusion of C along the coincidence interface of Rh(111) with two sheets of graphene", "series": ["Solutes and the host's own atoms diffusing along the coincidence interface of Rh(111) with two sheets of graphene, in which the moving element changes", "Diffusion of C along interfaces of Rh (fcc), in which the liner or cap changes"], "method": "Plane-wave PAW r²SCAN+rVV10, at a cutoff of 450 eV, with no spin–orbit coupling, zero-point energy, tunnelling or entropy. The periodic cell has 155 sites and one defect, 9.7 Å from its images. Its size is fixed, as are the atoms at its second interface, 15.8 Å away through the Rh and 6.4 Å on the other side. The sheets were kept from sliding as a whole. The perfect crystal's cell has 108 sites, and meshes that are about as dense. A learned potential proposed the defect's forms and the hops between them, some of several atoms at once, from 4.5 Å into the Rh, where heights are negative, to 1.0 Å beyond the interface. The guest wasn't tried on the sites of the C or inside that, where it may lie lower. An optimiser of ours then relaxed on r²SCAN+rVV10's forces the forms that might be lowest, and the forms and saddles of the lowest routes, aiming at 0.03 eV/Å, on 6 k-points and with a Gaussian smearing of 0.25 eV. Those runs had no spin. Hops in which atoms pass from site to site in a ring round the cell were left out. Each relaxed hop was traced from end to end, in steps that move no atom by more than about 1 Å, so a short one may have no points but its ends and its top. No frequencies were calculated. Each energy is a single point on 35 k-points, with a search for lower electronic states, extrapolated from a smearing of 0.15 eV. There the program solves a few k-points and interpolates to the rest, and the search's trials take a coarser mesh. The other methods are such single points on r²SCAN+rVV10's deciding structures, on 35 k-points, scaled to their own volume of Rh: rev-vdW-DF2 (390 eV, lengths × 1.0064) and RPBE+D4 (390 eV, lengths × 0.995). Lengths, charges and moments are r²SCAN+rVV10's. A route is a chain of hops that carries C on without end, at least partly along the named direction, and its migration barrier is its highest point over that defect's lowest form. Each activation energy counts from the lowest state in its own cell, so where the interface binds the mover it can have a higher one than the crystal and still carry more. An activation energy adds the cost of forming that defect from the lowest state of C in the same cell, with the host's atoms taken from or given to the perfect crystal. C was made to travel only as an interstitial.", "known_errors": "In random cases without a gap, a second search, twice as hard and on another potential, changed the easiest direction's value by 0.03 eV on average (2% of the mean value), and by over 0.1 eV in 4 of 32, and the other direction's by 0.02 eV on average (1% of the mean value), and by over 0.1 eV in 3 of 32. In tests, mostly of metals' grain boundaries, a new search in a cell of about twice the area changed the easiest direction's value by 0.15 eV on average (8% of the mean value), and by over 0.1 eV in 7 of 12, and the other direction's by 0.13 eV on average (6% of the mean value), and by over 0.1 eV in 3 of 11. One ordered boundary or interface at 0 K isn't a real one, which is more disordered and has many routes.", "lab_check": "This sort missed its lab check, of activation energies along wires' interfaces. Differences between liners or caps were off by 0.39 eV, or 128% of their measured size. Real liners and caps are often amorphous, and ours are crystals.", "clean_interface": {"method": "r²SCAN+rVV10", "surface_cells_of_wire_and_partner": [13, 16], "angle_between_their_shortest_lattice_vectors_deg": 13.9, "wire_strain_percent": 0, "partner_principal_strains_percent": [-1.6, -1.6], "wire_thickness_A": 15.8, "partner_thickness_A": 6.4, "wire_atoms_in_a_full_layer": 13, "wire_atoms_added_at_the_interface": 0, "wires_outer_layers": [{"atoms": 13, "spacing_from_the_partners_first_layer_A": 3.16}], "pairs_across_the_interface": {"Rh-C": {"shortest_A": 2.91}}, "work_of_separation_J_m2": 0.61, "work_of_parting_one_layer_within_the_wire_J_m2": 5.23, "found_by": "learned potentials' searches over translations and the number of the wire's atoms, with the lowest forms relaxed in r²SCAN+rVV10. The orientation and termination were chosen, and the interface was kept sharp."}, "doubts": ["Some of these results are doubtful; see the notes after them."], "in_the_perfect_crystal": [{"defect": "C on a site", "searched": {"PET-MAD": {"starts": 5, "forms": 1}, "r²SCAN+rVV10": {"forms": 1}}, "forms": [{"form": "A", "C": {"neighbours_A": {"Rh": [1.96, 1.96, 1.96, 1.96, 2.01]}, "next_atom_beyond_those_A": 3.27, "Voronoi_volume_A3": 10.8, "from_the_nearest_Rh_site_A": 1.84, "Bader_charge_e": -0.52}, "over_the_lowest_form_eV": {"r²SCAN+rVV10": 0.0}}], "lowest_form_over_the_lowest_state_of_C_here_eV": {"r²SCAN+rVV10": 1.45, "rev-vdW-DF2": 1.45, "RPBE+D4": 2.13}}, {"defect": "C as an interstitial", "searched": {"PET-MAD": {"starts": 23, "forms": 2, "paths": 8}, "r²SCAN+rVV10": {"forms": 2, "paths": 1}}, "forms": [{"form": "A", "C": {"neighbours_A": {"Rh": [1.99, 1.99, 1.99, 1.99, 1.99, 1.99]}, "next_atom_beyond_those_A": 3.33, "Voronoi_volume_A3": 7.9, "Bader_charge_e": -0.59}, "over_the_lowest_form_eV": {"r²SCAN+rVV10": 0.0}}, {"form": "B", "C": {"neighbours_A": {"Rh": [1.85, 1.85, 1.86, 1.86]}, "next_atom_beyond_those_A": 3.16, "Voronoi_volume_A3": 9.6, "Bader_charge_e": -0.39}, "over_the_lowest_form_eV": {"r²SCAN+rVV10": 1.3}}], "lowest_form_over_the_lowest_state_of_C_here_eV": {"r²SCAN+rVV10": 0.0, "rev-vdW-DF2": 0.0, "RPBE+D4": 0.0}, "main_hops": [{"hop": 1, "between_forms": ["A", "B"], "atoms_that_move_A": [["C", 1.64]], "C_at_the_top": {"neighbours_A": {"Rh": [1.81, 1.82, 1.82]}, "next_atom_beyond_those_A": 2.24, "Voronoi_volume_A3": 9.1, "Bader_charge_e": -0.41}, "top_over_its_two_ends_eV": {"r²SCAN+rVV10": [1.68, 0.37]}, "top_over_the_lowest_form_eV": {"r²SCAN+rVV10": 1.68}}], "lowest_route_in_any_direction": {"hops_in_a_repeat": 2, "repeat_A": 2.67, "highest_hop": 1, "migration_barrier_eV": {"r²SCAN+rVV10": 1.68, "rev-vdW-DF2": 1.65, "RPBE+D4": 1.83}}}], "at_the_interface": [{"defect": "C on a site", "searched": {"PET-MAD": {"starts": 26, "forms": 10}, "r²SCAN+rVV10": {"forms": 5}}, "forms": [{"form": "A", "C": {"height_A": -2.43, "neighbours_A": {"Rh": [1.94, 1.96, 2.0, 2.02, 2.04]}, "next_atom_beyond_those_A": 3.25, "Voronoi_volume_A3": 11.5, "from_the_nearest_Rh_site_A": 1.73, "Bader_charge_e": -0.51}, "over_the_lowest_form_eV": {"r²SCAN+rVV10": 0.0}}, {"form": "B", "C": {"height_A": -2.44, "neighbours_A": {"Rh": [1.94, 1.95, 2.0, 2.02, 2.02]}, "next_atom_beyond_those_A": 3.26, "Voronoi_volume_A3": 11.5, "from_the_nearest_Rh_site_A": 1.76, "Bader_charge_e": -0.51}, "over_the_lowest_form_eV": {"r²SCAN+rVV10": 0.03}}, {"form": "C", "C": {"height_A": -2.45, "neighbours_A": {"Rh": [1.94, 1.94, 2.01, 2.01, 2.02]}, "next_atom_beyond_those_A": 3.26, "Voronoi_volume_A3": 11.5, "from_the_nearest_Rh_site_A": 1.77, "Bader_charge_e": -0.51}, "over_the_lowest_form_eV": {"r²SCAN+rVV10": 0.07}}], "lowest_form_over_the_lowest_state_of_C_here_eV": {"r²SCAN+rVV10": 1.0, "rev-vdW-DF2": 1.02, "RPBE+D4": 1.09}}, {"defect": "C as an interstitial", "searched": {"PET-MAD": {"starts": 103, "forms": 57, "paths": 650}, "r²SCAN+rVV10": {"forms": 15, "paths": 9, "further_tops_looked_at": 26}}, "forms": [{"form": "A", "C": {"height_A": -0.71, "neighbours_A": {"Rh": [1.86, 1.86, 1.87]}, "next_atom_beyond_those_A": 2.63, "Voronoi_volume_A3": 12.2, "Bader_charge_e": -0.43}, "over_the_lowest_form_eV": {"r²SCAN+rVV10": 0.0}}, {"form": "B", "C": {"height_A": -0.72, "neighbours_A": {"Rh": [1.86, 1.86, 1.87]}, "next_atom_beyond_those_A": 2.71, "Voronoi_volume_A3": 12.1, "Bader_charge_e": -0.43}, "over_the_lowest_form_eV": {"r²SCAN+rVV10": 0.06}}, {"form": "C", "C": {"height_A": -2.45, "neighbours_A": {"Rh": [1.97, 1.97, 1.97, 2.04, 2.04, 2.08]}, "next_atom_beyond_those_A": 3.26, "Voronoi_volume_A3": 8.1, "Bader_charge_e": -0.55, "moment_muB": -0.0}, "over_the_lowest_form_eV": {"r²SCAN+rVV10": 0.08}}, {"form": "D", "C": {"height_A": -2.49, "neighbours_A": {"Rh": [1.96, 1.96, 1.96, 2.05, 2.05, 2.05]}, "next_atom_beyond_those_A": 3.27, "Voronoi_volume_A3": 8.0, "Bader_charge_e": -0.55, "moment_muB": -0.0}, "over_the_lowest_form_eV": {"r²SCAN+rVV10": 0.11}}, {"form": "E", "C": {"height_A": -2.48, "neighbours_A": {"Rh": [1.96, 1.96, 1.97, 2.04, 2.04, 2.05]}, "next_atom_beyond_those_A": 3.26, "Voronoi_volume_A3": 8.1, "Bader_charge_e": -0.55, "moment_muB": -0.0}, "over_the_lowest_form_eV": {"r²SCAN+rVV10": 0.12}}, {"form": "F", "C": {"height_A": -1.83, "neighbours_A": {"Rh": [1.82, 1.94, 1.94, 1.96]}, "next_atom_beyond_those_A": 2.89, "Voronoi_volume_A3": 10.2, "Bader_charge_e": -0.44}, "atoms_between_sites": ["C", "Rh"], "host_atoms_well_off_their_sites": 1, "over_the_lowest_form_eV": {"r²SCAN+rVV10": 0.65}}, {"form": "G", "C": {"height_A": -1.8, "neighbours_A": {"Rh": [1.82, 1.94, 1.94, 1.97]}, "next_atom_beyond_those_A": 2.87, "Voronoi_volume_A3": 10.4, "Bader_charge_e": -0.45}, "atoms_between_sites": ["C", "Rh"], "host_atoms_well_off_their_sites": 1, "over_the_lowest_form_eV": {"r²SCAN+rVV10": 0.66}}, {"form": "H", "C": {"height_A": -1.83, "neighbours_A": {"Rh": [1.82, 1.93, 1.95, 1.96]}, "next_atom_beyond_those_A": 2.9, "Voronoi_volume_A3": 10.3, "Bader_charge_e": -0.44}, "atoms_between_sites": ["C", "Rh"], "host_atoms_well_off_their_sites": 1, "over_the_lowest_form_eV": {"r²SCAN+rVV10": 0.69}}, {"form": "I", "C": {"height_A": -2.04, "neighbours_A": {"Rh": [1.87, 1.87, 1.87, 1.87]}, "next_atom_beyond_those_A": 3.15, "Voronoi_volume_A3": 9.9, "Bader_charge_e": -0.39, "moment_muB": -0.0}, "over_the_lowest_form_eV": {"r²SCAN+rVV10": 0.77}}], "lowest_form_over_the_lowest_state_of_C_here_eV": {"r²SCAN+rVV10": 0.0, "rev-vdW-DF2": 0.0, "RPBE+D4": 0.0}, "main_hops": [{"hop": 1, "between_forms": ["G", "D"], "atoms_that_move_A": [["C", 1.53], ["Rh", 0.83]], "C_at_the_top": {"height_A": -1.97, "neighbours_A": {"Rh": [1.82, 1.92, 1.93]}, "next_atom_beyond_those_A": 2.25, "Voronoi_volume_A3": 10.0, "Bader_charge_e": -0.47}, "top_over_its_two_ends_eV": {"r²SCAN+rVV10": [0.13, 0.68]}, "top_over_the_lowest_form_eV": {"r²SCAN+rVV10": 0.79}}, {"hop": 2, "between_forms": ["I", "H"], "atoms_that_move_A": [["Rh", 0.65]], "Rh_at_the_top": {"height_A": -1.07, "neighbours_A": {"C": [1.83]}, "next_atom_beyond_those_A": 2.57, "Voronoi_volume_A3": 14.7, "Bader_charge_e": 0.13}, "top_over_its_two_ends_eV": {"r²SCAN+rVV10": [0.02, 0.1]}, "top_over_the_lowest_form_eV": {"r²SCAN+rVV10": 0.79}}, {"hop": 3, "between_forms": ["F", "E"], "atoms_that_move_A": [["C", 1.51]], "C_at_the_top": {"height_A": -2.01, "neighbours_A": {"Rh": [1.82, 1.92, 1.92]}, "next_atom_beyond_those_A": 2.27, "Voronoi_volume_A3": 9.8, "Bader_charge_e": -0.47}, "top_over_its_two_ends_eV": {"r²SCAN+rVV10": [0.14, 0.68]}, "top_over_the_lowest_form_eV": {"r²SCAN+rVV10": 0.79}}, {"hop": 4, "between_forms": ["H", "E"], "atoms_that_move_A": [["C", 2.13], ["Rh", 0.93]], "C_at_the_top": {"height_A": -2.0, "neighbours_A": {"Rh": [1.82, 1.92, 1.92]}, "next_atom_beyond_those_A": 2.24, "Voronoi_volume_A3": 9.9, "Bader_charge_e": -0.47}, "top_over_its_two_ends_eV": {"r²SCAN+rVV10": [0.11, 0.69]}, "top_over_the_lowest_form_eV": {"r²SCAN+rVV10": 0.81}}], "lowest_route_along_[-101]": {"hops_in_a_repeat": 16, "repeat_A": {"[-101]": 6.69, "[1-21]": 6.96}, "highest_hop": 4, "migration_barrier_eV": {"r²SCAN+rVV10": 0.81, "rev-vdW-DF2": 0.82, "RPBE+D4": 0.84}}, "lowest_route_along_[1-21]": {"hops_in_a_repeat": 16, "repeat_A": {"[-101]": 6.69, "[1-21]": 6.96}, "highest_hop": 4, "migration_barrier_eV": {"r²SCAN+rVV10": 0.81, "rev-vdW-DF2": 0.82, "RPBE+D4": 0.84}}}], "result": {"in the perfect crystal": {"carried_in_r²SCAN+rVV10_by": "C as an interstitial", "activation_energy_eV": {"r²SCAN+rVV10": 1.68, "rev-vdW-DF2": 1.65, "RPBE+D4": 1.83}}, "along [-101]": {"carried_in_r²SCAN+rVV10_by": "C as an interstitial", "activation_energy_eV": {"r²SCAN+rVV10": 0.81, "rev-vdW-DF2": 0.82, "RPBE+D4": 0.84}}, "along [1-21]": {"carried_in_r²SCAN+rVV10_by": "C as an interstitial", "activation_energy_eV": {"r²SCAN+rVV10": 0.81, "rev-vdW-DF2": 0.82, "RPBE+D4": 0.84}}, "segregation_energy_eV_negative_if_bound": {"r²SCAN+rVV10": -0.46, "rev-vdW-DF2": -0.41, "RPBE+D4": -0.39}, "easiest_top_over_the_lowest_state_in_the_perfect_crystal_eV": {"r²SCAN+rVV10": 0.35, "rev-vdW-DF2": 0.41, "RPBE+D4": 0.46}, "easiest_direction_less_the_perfect_crystal_eV": {"r²SCAN+rVV10": -0.87, "rev-vdW-DF2": -0.83, "RPBE+D4": -0.99}, "agreement": "The methods agree on the sign. In r²SCAN+rVV10, rev-vdW-DF2 and RPBE+D4 the activation energy is lower along the interface. They span 0.16 eV, or 16% of the largest.", "with_the_segregation_energy_counted": {"about": "That difference plus the segregation energy is the change in the activation energy of the flux of C, while it's dilute and in equilibrium with the perfect crystal. A strongly bound one soon fills its sites, and then gains less.", "easiest_direction_less_the_perfect_crystal_eV": {"r²SCAN+rVV10": -1.32, "rev-vdW-DF2": -1.24, "RPBE+D4": -1.37}, "agreement": "The methods agree on the sign. In r²SCAN+rVV10, rev-vdW-DF2 and RPBE+D4 that flux has a lower activation energy along the interface. They span 0.13 eV, or 9% of the largest."}, "log10_rates": {"about": "The common logarithm of (kT/h) exp(−E/kT), per second, with that activation energy as E. The prefactor is assumed, and entropies and correlation are left out, so it may be off by a few powers of ten.", "at_100_C": {"easiest direction": {"r²SCAN+rVV10": 2.0, "rev-vdW-DF2": 1.8, "RPBE+D4": 1.5, "spread": 0.5}, "perfect crystal": {"r²SCAN+rVV10": -9.8, "rev-vdW-DF2": -9.4, "RPBE+D4": -11.8, "spread": 2.4}}, "at_400_C": {"easiest direction": {"r²SCAN+rVV10": 7.1, "rev-vdW-DF2": 7.0, "RPBE+D4": 6.9, "spread": 0.2}, "perfect crystal": {"r²SCAN+rVV10": 0.6, "rev-vdW-DF2": 0.8, "RPBE+D4": -0.6, "spread": 1.4}}}}, "structures": {"of": "C as an interstitial, at the interface, relaxed in r²SCAN+rVV10", "cell_A": [[9.3746, 2.3196, 0.0], [-6.6962, 6.9589, 0.0], [0.0, 0.0, 22.1977]], "interface_at_z_A": 11.1, "symbols": "Rh Rh Rh Rh Rh Rh Rh Rh Rh Rh Rh Rh Rh C C C C C C C C C C C C C C C C C C C C C C C C C C C C C C C C Rh Rh Rh Rh Rh Rh Rh Rh Rh Rh Rh Rh Rh Rh Rh Rh Rh Rh Rh Rh Rh Rh Rh Rh Rh Rh Rh Rh Rh Rh Rh Rh Rh Rh Rh Rh Rh Rh Rh Rh Rh Rh Rh Rh Rh Rh Rh Rh Rh Rh Rh Rh Rh Rh Rh Rh Rh Rh Rh Rh Rh Rh Rh Rh Rh Rh Rh Rh Rh Rh Rh Rh Rh Rh Rh Rh Rh Rh C C C C C C C C C C C C C C C C C C C C C C C C C C C C C C C C C", "lowest_form_A": [[9.03, 2.5, 18.63], [-1.7, 2.51, 18.7], [-3.03, 4.83, 18.7], [-4.35, 7.18, 18.63], [0.97, 2.53, 18.63], [-0.33, 4.84, 18.62], [-1.7, 7.15, 18.62], [3.67, 2.55, 18.7], [2.35, 4.85, 18.7], [0.98, 7.18, 18.62], [6.33, 2.54, 18.7], [5.01, 4.84, 18.72], [3.69, 7.16, 18.7], [2.35, 0.58, 16.37], [3.34, 1.57, 16.11], [-2.7, 5.8, 16.1], [-1.7, 6.78, 16.35], [4.68, 1.19, 16.09], [5.68, 2.14, 15.91], [-1.03, 4.07, 16.09], [-0.01, 5.02, 16.35], [-0.35, 6.39, 16.39], [0.67, 7.37, 16.35], [7.01, 1.77, 16.1], [8.01, 2.73, 16.09], [0.66, 2.35, 16.37], [1.67, 3.3, 16.09], [1.34, 4.65, 16.1], [2.34, 5.62, 15.91], [2.01, 6.96, 16.09], [3.01, 7.92, 16.11], [9.35, 2.32, 16.37], [0.99, 0.98, 16.42], [3.0, 2.91, 15.91], [4.0, 3.87, 15.66], [3.66, 5.23, 15.66], [4.67, 6.2, 15.66], [4.34, 7.55, 15.91], [-4.03, 6.18, 16.09], [5.35, 3.48, 15.66], [6.36, 4.46, 15.66], [-3.36, 3.5, 15.66], [-2.36, 4.46, 15.91], [7.68, 4.08, 15.91], [-0.7, 2.72, 16.11], [-5.7, 6.4, 20.84], [-0.34, 1.75, 20.84], [-1.67, 4.08, 20.83], [-3.03, 6.4, 20.82], [2.33, 1.74, 20.84], [0.99, 4.06, 20.82], [-0.34, 6.39, 20.82], [5.02, 1.74, 20.83], [3.66, 4.06, 20.84], [2.32, 6.4, 20.83], [1.01, 8.71, 20.82], [6.36, 4.07, 20.84], [5.01, 6.4, 20.84], [-4.36, 5.62, 0.8], [1.0, 0.98, 0.8], [-0.34, 3.3, 0.8], [-1.68, 5.62, 0.79], [3.68, 0.98, 0.8], [2.34, 3.3, 0.8], [1.0, 5.62, 0.79], [-0.34, 7.94, 0.79], [5.02, 3.3, 0.8], [3.68, 5.61, 0.8], [2.34, 7.93, 0.79], [7.69, 3.3, 0.8], [-3.02, 3.3, 0.8], [-3.01, 4.85, 2.98], [-4.35, 7.16, 2.99], [1.0, 2.52, 2.99], [-0.34, 4.84, 2.98], [-1.68, 7.16, 2.98], [3.68, 2.52, 2.99], [2.34, 4.84, 2.98], [1.0, 7.16, 2.98], [6.36, 2.52, 2.98], [5.02, 4.84, 2.98], [3.68, 7.16, 2.99], [9.04, 2.52, 2.99], [-1.68, 2.52, 2.99], [-1.68, 4.06, 5.17], [-3.02, 6.39, 5.17], [2.34, 1.76, 5.18], [1.01, 4.07, 5.18], [-0.33, 6.39, 5.18], [5.02, 1.75, 5.18], [3.68, 4.07, 5.18], [2.36, 6.39, 5.17], [1.01, 8.71, 5.17], [6.36, 4.06, 5.17], [5.03, 6.39, 5.18], [-5.69, 6.39, 5.18], [-0.34, 1.74, 5.18], [-0.34, 3.3, 7.33], [-1.67, 5.61, 7.32], [3.68, 0.97, 7.34], [2.34, 3.3, 7.35], [1.01, 5.62, 7.34], [-0.33, 7.93, 7.34], [5.02, 3.29, 7.35], [3.69, 5.62, 7.35], [2.35, 7.93, 7.34], [7.7, 3.29, 7.34], [-3.0, 3.29, 7.34], [-4.34, 5.62, 7.34], [1.01, 0.98, 7.34], [1.01, 2.5, 9.5], [-0.23, 4.79, 9.51], [-1.67, 7.27, 9.52], [3.67, 2.53, 9.51], [2.37, 4.85, 9.51], [1.05, 7.18, 9.48], [6.39, 2.53, 9.51], [5.03, 4.82, 9.52], [3.68, 7.16, 9.51], [9.05, 2.52, 9.49], [-1.66, 2.47, 9.48], [-3.08, 4.79, 9.52], [-4.39, 7.18, 9.48], [2.33, 0.61, 12.8], [-3.02, 7.18, 12.89], [-2.69, 5.82, 12.95], [-1.35, 5.44, 13.0], [4.68, 1.19, 12.83], [-0.68, 7.76, 12.89], [-1.02, 4.08, 12.9], [0.32, 3.7, 12.84], [-0.34, 6.41, 12.99], [0.99, 6.02, 12.87], [7.02, 1.76, 12.77], [1.66, 8.34, 12.77], [0.66, 2.35, 12.76], [2.0, 1.96, 12.74], [1.33, 4.67, 12.79], [2.66, 4.28, 12.63], [2.0, 6.98, 12.77], [3.34, 6.6, 12.65], [9.36, 2.35, 12.74], [-5.37, 6.6, 12.77], [3.0, 2.92, 12.66], [4.34, 2.53, 12.65], [3.67, 5.25, 12.57], [5.01, 4.86, 12.52], [-5.03, 5.25, 12.71], [-3.69, 4.86, 12.77], [5.35, 3.5, 12.57], [6.68, 3.12, 12.64], [-3.36, 3.51, 12.65], [-2.02, 3.12, 12.73], [-1.68, 1.77, 12.67], [-0.35, 1.38, 12.74], [-1.65, 5.62, 10.39]], "top_of_the_easiest_route_A": [[9.03, 2.5, 18.63], [-1.7, 2.51, 18.7], [-3.03, 4.83, 18.7], [-4.35, 7.18, 18.63], [0.97, 2.53, 18.63], [-0.33, 4.84, 18.62], [-1.7, 7.15, 18.62], [3.67, 2.55, 18.7], [2.35, 4.85, 18.7], [0.98, 7.18, 18.62], [6.33, 2.54, 18.7], [5.01, 4.84, 18.72], [3.69, 7.16, 18.7], [2.35, 0.58, 16.37], [3.34, 1.57, 16.11], [-2.7, 5.8, 16.1], [-1.7, 6.78, 16.35], [4.68, 1.19, 16.09], [5.68, 2.14, 15.91], [-1.03, 4.07, 16.09], [-0.01, 5.02, 16.35], [-0.35, 6.39, 16.39], [0.67, 7.37, 16.35], [7.01, 1.77, 16.1], [8.01, 2.73, 16.09], [0.66, 2.35, 16.37], [1.67, 3.3, 16.09], [1.34, 4.65, 16.1], [2.34, 5.62, 15.91], [2.01, 6.96, 16.09], [3.01, 7.92, 16.11], [9.35, 2.32, 16.37], [0.99, 0.98, 16.42], [3.0, 2.91, 15.91], [4.0, 3.87, 15.66], [3.66, 5.23, 15.66], [4.67, 6.2, 15.66], [4.34, 7.55, 15.91], [-4.03, 6.18, 16.09], [5.35, 3.48, 15.66], [6.36, 4.46, 15.66], [-3.36, 3.5, 15.66], [-2.36, 4.46, 15.91], [7.68, 4.08, 15.91], [-0.7, 2.72, 16.11], [-5.71, 6.4, 20.84], [-0.34, 1.75, 20.84], [-1.68, 4.08, 20.83], [-3.04, 6.4, 20.82], [2.32, 1.75, 20.84], [0.98, 4.06, 20.82], [-0.35, 6.39, 20.82], [5.01, 1.74, 20.83], [3.66, 4.07, 20.84], [2.32, 6.4, 20.83], [1.0, 8.72, 20.82], [6.36, 4.07, 20.84], [5.01, 6.4, 20.84], [-4.37, 5.62, 0.8], [0.99, 0.98, 0.8], [-0.35, 3.31, 0.8], [-1.69, 5.62, 0.79], [3.68, 0.98, 0.8], [2.33, 3.3, 0.8], [0.99, 5.62, 0.79], [-0.35, 7.94, 0.79], [5.01, 3.3, 0.8], [3.67, 5.62, 0.8], [2.33, 7.94, 0.8], [7.68, 3.3, 0.8], [-3.03, 3.3, 0.8], [-3.03, 4.86, 2.99], [-4.37, 7.17, 3.0], [0.99, 2.53, 2.99], [-0.35, 4.85, 2.99], [-1.69, 7.17, 2.99], [3.66, 2.53, 3.0], [2.32, 4.85, 2.99], [0.99, 7.17, 2.99], [6.34, 2.52, 3.0], [5.0, 4.86, 2.99], [3.67, 7.17, 2.99], [9.03, 2.53, 2.99], [-1.7, 2.53, 2.98], [-1.69, 4.08, 5.18], [-3.03, 6.4, 5.19], [2.33, 1.76, 5.18], [0.99, 4.08, 5.19], [-0.35, 6.4, 5.18], [5.01, 1.76, 5.18], [3.67, 4.08, 5.18], [2.33, 6.39, 5.18], [1.0, 8.72, 5.18], [6.34, 4.08, 5.18], [5.01, 6.4, 5.18], [-5.71, 6.4, 5.18], [-0.37, 1.77, 5.16], [-0.35, 3.3, 7.34], [-1.69, 5.62, 7.34], [3.68, 0.98, 7.36], [2.34, 3.31, 7.35], [0.99, 5.62, 7.35], [-0.34, 7.95, 7.35], [5.01, 3.31, 7.35], [3.67, 5.63, 7.35], [2.33, 7.93, 7.34], [7.67, 3.31, 7.34], [-3.03, 3.31, 7.35], [-4.36, 5.63, 7.38], [1.02, 0.98, 7.33], [1.02, 2.51, 9.52], [-0.33, 4.82, 9.5], [-1.63, 7.14, 9.48], [3.68, 2.55, 9.52], [2.33, 4.86, 9.51], [0.99, 7.16, 9.5], [6.3, 2.52, 9.49], [5.0, 4.85, 9.52], [3.7, 7.18, 9.52], [8.94, 2.5, 9.56], [-1.7, 2.54, 9.51], [-2.99, 4.84, 9.52], [-4.03, 7.15, 10.4], [2.33, 0.59, 12.72], [-3.02, 7.16, 12.78], [-2.69, 5.8, 12.81], [-1.36, 5.42, 12.85], [4.67, 1.18, 12.79], [-0.69, 7.75, 12.85], [-1.02, 4.07, 12.79], [0.32, 3.69, 12.8], [-0.35, 6.39, 12.89], [0.98, 6.01, 12.83], [7.01, 1.76, 12.79], [1.65, 8.32, 12.81], [0.65, 2.34, 12.77], [1.99, 1.96, 12.74], [1.32, 4.66, 12.78], [2.66, 4.27, 12.67], [1.99, 6.97, 12.79], [3.33, 6.58, 12.69], [9.35, 2.33, 12.79], [-5.38, 6.58, 12.77], [3.0, 2.92, 12.69], [4.34, 2.53, 12.68], [3.66, 5.23, 12.61], [5.0, 4.85, 12.54], [-5.04, 5.23, 12.72], [-3.7, 4.84, 12.71], [5.34, 3.49, 12.6], [6.68, 3.1, 12.66], [-3.36, 3.49, 12.61], [-2.02, 3.11, 12.66], [-1.69, 1.75, 12.67], [-0.35, 1.37, 12.76], [1.42, 0.35, 9.1]]}, "notes_on_the_results": {"doubts": ["For C on a site, at the interface: in RPBE+D4, the program warns that its dispersion energy in the cell without the defect may not compare with other structures'.", "For C on a site, at the interface: in RPBE+D4, the program warns that its dispersion energy at its lowest form may not compare with other structures'.", "For C as an interstitial, at the interface: in RPBE+D4, the program warns that its dispersion energy in the cell without the defect may not compare with other structures'.", "For C as an interstitial, at the interface: in RPBE+D4, the program warns that its dispersion energy at its lowest form may not compare with other structures'.", "For C as an interstitial, at the interface: in RPBE+D4, the program warns that its dispersion energy at its highest point along [-101] may not compare with other structures'.", "For C as an interstitial, at the interface: in RPBE+D4, the program warns that its dispersion energy at its highest point along [1-21] may not compare with other structures'."]}, "run_times": ["r²SCAN+rVV10 stresses of the perfect crystal, for its lattice, in the DFT code (1 atoms): 10 s on 16 vCPUs (AMD EPYC).", "search for forms and paths on the learned potential PET-MAD, 20 runs (108 to 156 atoms): 3 to 1,711 s each on 8 vCPUs (AMD EPYC, Intel Xeon).", "search for forms and paths on the learned potential PET-MAD (156 atoms): 6,464 s on 16 vCPUs (Intel Xeon).", "r²SCAN+rVV10 relaxations of forms, paths and saddles in the DFT code, 47 runs (108 to 156 atoms): 120 to 6,018 s each on 8 vCPUs (AMD EPYC, Intel Xeon).", "r²SCAN+rVV10 single point, with a search for lower electronic states, in the DFT code, 20 runs (108 to 156 atoms): 38 to 113 s each on one H100.", "rev-vdW-DF2 stresses of the perfect crystal, for its lattice, in the DFT code (1 atoms): 8 s on 16 vCPUs (AMD EPYC).", "rev-vdW-DF2 single point, with a search for lower electronic states, in the DFT code, 4 runs (109 to 155 atoms): 194 to 483 s each on 16 vCPUs (AMD EPYC, Intel Xeon, Intel Xeon 6975P-C).", "RPBE+D4 stresses of the perfect crystal, for its lattice, in the DFT code (1 atoms): 10 s on 16 vCPUs (AMD EPYC).", "RPBE+D4 single point, with a search for lower electronic states, in the DFT code, 4 runs (109 to 155 atoms): 149 to 317 s each on 16 vCPUs (AMD EPYC, Intel Xeon).", "rev-vdW-DF2 single point, with a search for lower electronic states, in the DFT code, 5 runs (108 to 156 atoms): 21 to 24 s each on one H100.", "RPBE+D4 single point, with a search for lower electronic states, in the DFT code, 5 runs (108 to 156 atoms): 20 to 24 s each on one H100.", "r²SCAN+rVV10 single point, with a search for lower electronic states, in the DFT code, 2 runs (108 to 155 atoms): 43 to 84 s each on one H200.", "rev-vdW-DF2 single point, with a search for lower electronic states, in the DFT code, 2 runs (108 to 155 atoms): 19 to 25 s each on one H200.", "RPBE+D4 single point, with a search for lower electronic states, in the DFT code, 2 runs (108 to 155 atoms): 17 to 18 s each on one H200."]}